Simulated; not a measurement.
{"formula": "La2Ni4In5", "space_group": "Fmmm", "property": "plasma frequency and Fermi velocity", "method": {"name": "r²SCAN", "program": "The DFT code and BoltzTraP2 26.3.1", "known_error": "In our tests on 28 metals, its plasma frequencies missed the measured ones by 13% in the median and were mostly too high, most of all in the magnets Fe and FeSn, at 1.7 and 2.6 times the measured."}, "notes": ["BoltzTraP2 interpolated the bands from 2835 irreducible k-points. The sums over the Fermi surface are at 300 K, without spin–orbit coupling. The plasma frequency is Drude's, unscreened. All electrons are taken to have one mean free path λ, which isn't calculated. Correlations that make electrons heavier are left out."], "caution": "The crystal's structure or ground state is in some doubt; see the notes after the results.", "values": {"plasma_frequency_eV": 3.32, "rms_fermi_velocity_1e5_m_per_s": 3.73, "resistivity_times_mean_free_path_1e-16_ohm_m2": 17.8, "lowest_plasma_frequency_eV": 3.13, "highest_plasma_frequency_eV": 3.57, "resistivity_times_mean_free_path_along_best_axis_1e-16_ohm_m2": 16.0, "resistivity_times_mean_free_path_along_worst_axis_1e-16_ohm_m2": 20.5}, "structure": {"cell": {"a": 6.002, "b": 10.974, "c": 14.168}, "sites": [["La", "8i", 0, 0, 0.3462], ["Ni", "16m", 0, 0.1166, 0.1472], ["In", "4a", 0, 0, 0], ["In", "8e", 0.25, 0.25, 0], ["In", "8f", 0.25, 0.25, 0.25]], "relaxed_in": "r²SCAN", "starting_structure": "a guess, made by putting other elements into a known structure and scaling its cell"}, "ground_state": {"method": "r²SCAN", "program": "dft", "energy_above_hull_meV_per_atom": 131, "magnetic_order": "none"}, "notes_on_the_results": {"notes": ["The plasma frequency is 3.57 eV along a, 3.24 along c and 3.13 along b, with a root mean square of 3.32. On their own k-mesh, these sums have 0.64 states per eV and atom at the Fermi level.", "The resistivity times λ is 16.0 × 10⁻¹⁶ Ω m² along a, 17.4 along c and 20.5 along b, with a harmonic mean of 17.8.", "The remaining notes are on the crystal's structure and ground state.", "The crystal's relaxation moved far from the starting structure."]}, "run_times": {"this_property": ["r²SCAN single point with band energies, 11 runs (11 atoms, 240 k-points): from 14 s (bands at 77 k-points) to 42 s (bands at 1,057 k-points) on 16 vCPUs (AMD EPYC), summing to 5.2 min.", "BoltzTraP2, band interpolation and Boltzmann transport, 5 runs (11 atoms, 7 bands): from 3 s (160 irreducible k-points) to 57 s (2,835 irreducible k-points) on 4 vCPUs (AMD EPYC), summing to 77 s.", "Together these used 88 vCPU-minutes."]}}